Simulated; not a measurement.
{"material": "R-3m Sr₃P₂O₈(0001) on Fm-3m Li₃Sb(111)", "family": "junctions of semiconductors and insulators", "design": {"substrate": "Li3Sb", "film": "Sr3P2O8", "fit": 1}, "method": "One abrupt interface between two stoichiometric slabs in vacuum, at 0 K, with the film strained to the substrate. Indices are on the axes of each space group's standard setting. Each crystal was relaxed beforehand in r²SCAN+rVV10 in VASP. The learned potential PET-MAD ranked its faces and endings, and with D3 chose the arrangement, and but for magnetic metals and some other magnets set the film's thinning and inner displacements and each slab's far face, which DFT holds as they are. r²SCAN+rVV10 in our DFT code (PAW, 480 eV, dipole correction) relaxed up to 6 Å on each side of the interface, and the same atoms of each slab alone, for up to three pairs of endings. The values are those of the pair with the highest work of separation less the cost of its two cuts, which is the potential's less what the bare slabs gain in DFT. Band edges are those of the unstrained bulk crystals in HSE06, plus any spin–orbit shift from r²SCAN in VASP, lined up by the atoms' potentials in each slab's middle, and followed to the interface along any field there.", "check_against_measurements": {"summary": "The valence offsets were compared with published measurements on 103 pairs, whatever face was measured, and the conduction offsets on 40, many of them derived from measured gaps. They were 0.91 and 0.93 eV off (root mean square). Half of the valence offsets were within 0.38 eV, but 19 missed by over 1 eV, and the worst by 3.9 eV. Sorted afterwards, those with a face that is said to be made neutral by a partly filled plane, or with a warning of a field, did no better than predicting no change, and those with a gap of over 6 eV were about 1.2 eV off. The work and the dipole are unchecked. About a fifth of the library was added after this comparison: most of its magnets, ordered alloys and semimetals, every crystal of over 24 atoms, and those with Pr, Nd or a noble gas.", "properties": {"valence offset": {"bar": "missed, with a mean error in a change of 0.92 eV, against a bar of 0.35 and 1.76 for predicting no change", "least_change_taken_as_resolved": "0.95 eV"}, "conduction offset": {"bar": "missed, with a mean error in a change of 0.70 eV, against a bar of 0.35 and 1.42 for predicting no change", "least_change_taken_as_resolved": "0.95 eV"}}}, "known_limit": "Our DFT code often warns that a k-mesh, which is shifted off Γ, lacks the crystal's symmetry. For 107 bulk crystals with that warning, the HSE06 gaps were within 0.1 eV of VASP's. Its effect on the slabs is untested.", "warnings": ["Nothing tests how far the two crystals would react in time, or whether this interface could be grown. Other faces, endings or oxygen contents can give very different values."], "caution": "Some of these results are doubtful; see the notes after them.", "substrate": {"formula": "Li3Sb", "space_group": "Fm-3m", "lattice_lengths_A": [6.526, 6.526, 6.526], "face": "(111)", "cells_in_the_ending": 2, "outer_planes_before_relaxing": "Li, Li₂ at 0.9 Å, Sb₂ at 1.9 Å, Li₂ at 2.8 Å", "on_the_relaxed_bare_face": "each element's outermost atom lies at a depth of 0.0 Å for Li and 1.2 Å for Sb", "hse06_gap_eV": 1.03, "r2scan_rvv10_gap_without_spin_orbit_coupling_eV": 1.08, "spin_orbit_coupling_included": true, "bare_ionisation_energy_eV": 3.15, "bare_electron_affinity_eV": 2.12}, "film": {"formula": "Sr3P2O8", "space_group": "R-3m", "lattice_lengths_A": [5.363, 5.363, 19.742], "face": "(0001)", "cells_in_the_ending": 1, "outer_planes_before_relaxing": "Sr, O₃ at 0.5 Å, P at 1.1 Å, SrO₂ at 2.5 Å", "on_the_relaxed_bare_face": "each element's outermost atom lies at a depth of 0.0 Å for Sr, 0.4 Å for O and 0.9 Å for P", "note": "The lattice lengths are the unstrained crystal's, and the bare levels the strained film's.", "hse06_gap_eV": 7.53, "r2scan_rvv10_gap_without_spin_orbit_coupling_eV": 6.48, "spin_orbit_coupling_included": true, "bare_ionisation_energy_eV": 5.38, "bare_electron_affinity_eV": -2.16}, "fit": "3 cells of Sr₃P₂O₈(0001) on 4 of Li₃Sb(111), with [01-10] along [10-1], in 73.8 Å² and 213 atoms; the film is strained by −0.7% and −0.7% in the plane and +0.6% along its normal", "values": {"valence_offset_eV": -5.06, "conduction_offset_eV": 1.45, "work_of_separation_J_per_m2": 0.93, "shortest_distance_across_A": 1.87, "interface_dipole_eV": -2.83, "alignment": "straddling (type I), with the lower conduction edge in Li₃Sb and the higher valence edge in Li₃Sb"}, "standard_errors": {}, "definitions": {"valence_offset_eV": "The film's valence edge less the substrate's.", "conduction_offset_eV": "The film's conduction edge less the substrate's.", "work_of_separation_J_per_m2": "The energy to part the interface into two relaxed slabs, with the film still strained.", "shortest_distance_across_A": "The shortest distance between an atom of the substrate and one of the film.", "interface_dipole_eV": "How far joining raises the film's levels against the substrate's, from where a common vacuum level puts them."}, "search": ["the learned potential PET-MAD, with D3's dispersion, relaxed 32 placings, and has a work of separation of 1.14 J/m² for this one", "Li₃Sb(111) is made neutral by a partly filled outer plane, and ends, before relaxing and in 2 cells of its face, in Li, Li₂ at 0.9 Å, Sb₂ at 1.9 Å, Li₂ at 2.8 Å", "Sr₃P₂O₈ ends, before relaxing and in one cell of its face, in Sr, O₃ at 0.5 Å, P at 1.1 Å, SrO₂ at 2.5 Å"], "other_endings": [], "bonding": "shortest distance across 1.87 Å (O–Li, the film's atom first); contacts within 1.17 times their covalent radii and 0.7 Å of both atoms' shortest: O–Li 9.5 per nm² at 1.87–2.03 Å, Sr–Li 2.7 per nm² at 2.98–3.77 Å, Sr–Sb 5.4 per nm² at 3.18–3.82 Å", "structure": {"cell_A": [[-9.229, 0.0, 0.0], [4.614, -7.992, 0.0], [0.0, 0.0, 56.0]], "symbols": "Li Li Li Sb Sb Li Li Li Li Li Li Sb Sb Li Li Li Li Li Li Sb Sb Li Li Li Li Li Li Sb Sb Li Li Li Li Li Li Sb Sb Li Li Li Li Li Li Sb Sb Li Li Li Li Li Li Sb Sb Li Li Li Li Li Li Sb Sb Li Li Li Li Li Li Sb Sb Li Li Li Li Li Li Sb Sb Li Li Li Li Li Li Sb Sb Li Li Li Li Li Li Sb Sb Li Li Li Sr O O O P O Sr O P O O O Sr Sr O O O P O Sr O P O O O Sr Sr O O O P O Sr O P O O O Sr Sr O O O P O Sr O P O O O Sr Sr O O O P O Sr O P O O O Sr Sr O O O P O Sr O P O O O Sr Sr O O O P O Sr O P O O O Sr Sr O O O P O Sr O P O O O Sr Sr O O O P O Sr O P O O O Sr", "substrate_atoms": 96, "positions_from_the_learned_potential_A": [[2.29, -4.01, 7.37], [-4.47, -2.59, 7.79], [-0.17, -2.77, 7.9], [0.05, -5.3, 8.78], [-4.69, -5.37, 8.52], [-6.91, -3.99, 9.81], [-2.35, -4.03, 9.41], [-2.2, -6.62, 10.66], [-0.09, -2.72, 10.61], [0.02, -5.32, 11.57], [-4.63, -5.34, 11.47], [2.31, -4.0, 12.48], [-2.31, -4.0, 12.48], [-2.31, -6.66, 13.42], [-0.0, -2.66, 13.42], [-2.31, -1.33, 14.36], [-4.61, -5.33, 14.36], [2.31, -4.0, 15.3], [-2.31, -4.0, 15.3], [-2.31, -6.66, 16.24], [-0.0, -2.66, 16.24], [-2.31, -1.33, 17.19], [-4.61, -5.33, 17.19], [-6.92, -4.0, 18.13], [-2.31, -4.0, 18.13], [-2.31, -6.66, 19.07], [-0.0, -2.66, 19.07], [-2.31, -1.33, 20.01], [-4.61, -5.33, 20.01], [-6.92, -4.0, 20.95], [-2.31, -4.0, 20.95], [-4.61, -2.66, 21.9], [-0.0, -2.66, 21.9], [-2.31, -1.33, 22.84], [-4.61, -5.33, 22.84], [-6.95, -3.94, 23.71], [-2.3, -3.97, 23.63], [-4.59, -2.83, 24.76], [-0.03, -2.73, 24.76], [-2.33, -0.99, 25.22], [-4.6, -5.43, 27.13], [2.28, -4.07, 26.61], [-2.32, -4.03, 26.31], [-4.67, -2.75, 27.59], [-0.07, -2.94, 27.64], [-2.33, -1.49, 27.61], [-5.2, -6.87, 29.89], [-2.45, -4.23, 28.85], [-0.01, -0.01, 7.37], [-2.16, -6.58, 7.79], [2.13, -6.77, 7.9], [-2.26, -1.31, 8.78], [-7.0, -1.38, 8.52], [-4.6, -7.99, 9.81], [-4.65, -0.03, 9.41], [-4.51, -2.62, 10.66], [2.21, -6.72, 10.61], [-2.28, -1.32, 11.57], [-6.93, -1.35, 11.47], [4.61, -7.99, 12.48], [-4.61, 0.0, 12.48], [-4.61, -2.66, 13.42], [2.31, -6.66, 13.42], [0.0, -5.33, 14.36], [-6.92, -1.33, 14.36], [4.61, -7.99, 15.3], [-4.61, 0.0, 15.3], [-4.61, -2.66, 16.24], [2.31, -6.66, 16.24], [0.0, -5.33, 17.19], [-6.92, -1.33, 17.19], [4.61, -7.99, 18.13], [-4.61, 0.0, 18.13], [-4.61, -2.66, 19.07], [2.31, -6.66, 19.07], [0.0, -5.33, 20.01], [-6.92, -1.33, 20.01], [4.61, -7.99, 20.95], [-4.61, 0.0, 20.95], [-2.31, -6.66, 21.9], [2.31, -6.66, 21.9], [0.0, -5.33, 22.84], [-6.92, -1.33, 22.84], [-0.0, -0.06, 23.73], [0.01, -7.98, 23.79], [-2.44, -6.58, 24.71], [2.55, -6.45, 24.75], [0.05, -5.52, 25.83], [-6.78, -1.32, 25.58], [0.03, -0.16, 26.66], [-4.59, -0.11, 26.77], [-2.24, -6.73, 27.45], [2.35, -6.8, 27.52], [0.15, -5.64, 28.67], [-7.17, -1.4, 28.47], [-5.01, -1.58, 30.0], [-5.13, -6.84, 48.63], [-2.86, -2.93, 48.26], [-5.03, -4.17, 48.26], [-2.88, -5.43, 48.27], [-3.59, -4.18, 47.72], [-5.12, -6.85, 46.31], [-6.67, -4.17, 46.31], [-3.58, -4.19, 46.18], [-5.13, -6.84, 44.78], [-5.86, -2.77, 44.26], [0.94, -4.19, 44.26], [-5.85, -5.58, 44.27], [-3.59, -4.18, 43.75], [-6.67, -4.18, 42.17], [-4.37, -5.6, 41.64], [-1.96, -4.15, 41.64], [-4.43, -2.79, 41.63], [-5.13, -1.51, 41.11], [-6.67, -4.18, 39.72], [-3.59, -4.18, 39.65], [-5.13, -1.51, 39.58], [-6.67, -4.18, 38.19], [1.81, -5.42, 37.66], [-5.22, -4.21, 37.66], [-7.36, -2.91, 37.66], [-0.51, -4.18, 37.13], [-3.59, -4.18, 35.55], [-5.94, -2.94, 34.95], [1.09, -4.16, 34.9], [-5.98, -5.45, 34.97], [-6.68, -4.19, 34.41], [-3.51, -4.34, 33.04], [-5.14, -6.81, 33.06], [-6.63, -4.22, 32.87], [-3.68, -4.21, 31.53], [-4.43, -5.44, 30.95], [-2.29, -4.19, 30.83], [-4.43, -2.93, 31.16], [-6.81, -4.19, 30.37], [-0.51, -4.18, 48.63], [-7.47, -0.27, 48.26], [-0.42, -1.5, 48.26], [-7.49, -2.77, 48.27], [-8.2, -1.52, 47.72], [-0.51, -4.18, 46.31], [-2.05, -1.51, 46.31], [-8.2, -1.52, 46.18], [-0.51, -4.18, 44.78], [-1.25, -0.11, 44.26], [-3.67, -1.52, 44.26], [-1.24, -2.92, 44.27], [-8.2, -1.52, 43.75], [-2.05, -1.52, 42.17], [0.24, -2.94, 41.64], [-6.58, -1.48, 41.64], [-9.05, -0.12, 41.63], [-5.13, -6.84, 41.11], [-2.05, -1.51, 39.72], [-8.21, -1.52, 39.65], [-5.13, -6.84, 39.58], [-2.05, -1.52, 38.19], [-2.81, -2.75, 37.66], [-0.6, -1.55, 37.66], [-2.75, -0.24, 37.66], [-5.13, -1.52, 37.13], [-8.21, -1.52, 35.55], [-1.31, -0.28, 34.98], [-3.5, -1.52, 34.96], [-1.32, -2.79, 34.94], [-2.04, -1.52, 34.45], [-7.85, -1.34, 33.0], [-0.59, -4.34, 32.99], [-2.04, -1.49, 32.91], [-8.16, -1.5, 31.51], [0.29, -2.78, 31.24], [-6.84, -1.52, 30.67], [-8.95, -0.27, 31.0], [-1.93, -1.6, 30.56], [-5.13, -1.52, 48.63], [1.76, -5.6, 48.26], [-0.42, -6.83, 48.26], [-2.88, -0.11, 48.27], [1.03, -6.84, 47.72], [-5.12, -1.52, 46.31], [-2.05, -6.84, 46.31], [1.03, -6.85, 46.18], [-5.13, -1.52, 44.78], [-1.25, -5.43, 44.26], [-3.67, -6.85, 44.26], [-5.85, -0.25, 44.27], [1.02, -6.84, 43.75], [-2.05, -6.84, 42.17], [-4.37, -0.28, 41.64], [2.65, -6.81, 41.64], [0.18, -5.45, 41.63], [-0.51, -4.18, 41.11], [-2.05, -6.84, 39.72], [1.02, -6.84, 39.65], [-0.51, -4.18, 39.58], [-2.05, -6.84, 38.19], [-7.42, -0.09, 37.66], [-0.6, -6.88, 37.66], [-2.75, -5.57, 37.66], [-5.13, -6.84, 37.13], [1.02, -6.84, 35.55], [-1.33, -5.58, 35.07], [-3.51, -6.84, 35.0], [-5.94, -0.1, 35.04], [-2.04, -6.83, 34.53], [0.91, -6.76, 33.01], [-5.19, -1.46, 33.09], [-1.97, -6.78, 32.99], [1.01, -6.89, 31.49], [-4.32, -0.18, 31.02], [2.49, -6.94, 31.06], [0.31, -5.7, 30.78], [-2.08, -6.84, 30.65]], "relaxed_positions_A": [[2.29, -4.01, 7.37], [-4.47, -2.59, 7.79], [-0.17, -2.77, 7.9], [0.05, -5.3, 8.78], [-4.69, -5.37, 8.52], [-6.91, -3.99, 9.81], [-2.35, -4.03, 9.41], [-2.2, -6.62, 10.66], [-0.09, -2.72, 10.61], [0.02, -5.32, 11.57], [-4.63, -5.34, 11.47], [2.31, -4.0, 12.48], [-2.31, -4.0, 12.48], [-2.31, -6.66, 13.42], [0.0, -2.66, 13.42], [-2.31, -1.33, 14.36], [-4.61, -5.33, 14.36], [2.31, -4.0, 15.3], [-2.31, -4.0, 15.3], [-2.31, -6.66, 16.24], [0.0, -2.66, 16.24], [-2.31, -1.33, 17.19], [-4.61, -5.33, 17.19], [-6.92, -4.0, 18.13], [-2.31, -4.0, 18.13], [-2.31, -6.66, 19.07], [0.0, -2.66, 19.07], [-2.31, -1.33, 20.01], [-4.61, -5.33, 20.01], [-6.92, -4.0, 20.95], [-2.31, -4.0, 20.95], [-4.61, -2.66, 21.9], [0.0, -2.66, 21.9], [-2.31, -1.33, 22.84], [-4.61, -5.33, 22.84], [-6.97, -3.95, 23.77], [-2.29, -3.97, 23.69], [-4.61, -2.84, 24.78], [-0.04, -2.71, 24.77], [-2.35, -1.07, 25.21], [-4.65, -5.41, 27.1], [2.21, -4.04, 26.65], [-2.32, -4.02, 26.36], [-4.71, -2.75, 27.65], [-0.13, -2.86, 27.68], [-2.39, -1.45, 27.67], [-5.15, -6.86, 29.9], [-2.5, -4.2, 28.9], [-0.01, -0.01, 7.37], [-2.16, -6.58, 7.79], [2.13, -6.77, 7.9], [-2.26, -1.31, 8.78], [-7.0, -1.38, 8.52], [-4.6, -7.99, 9.81], [-4.65, -0.03, 9.41], [-4.51, -2.62, 10.66], [2.21, -6.72, 10.61], [-2.28, -1.32, 11.57], [-6.93, -1.35, 11.47], [4.61, -7.99, 12.48], [-4.61, 0.0, 12.48], [-4.61, -2.66, 13.42], [2.31, -6.66, 13.42], [0.0, -5.33, 14.36], [-6.92, -1.33, 14.36], [4.61, -7.99, 15.3], [-4.61, 0.0, 15.3], [-4.61, -2.66, 16.24], [2.31, -6.66, 16.24], [0.0, -5.33, 17.19], [-6.92, -1.33, 17.19], [4.61, -7.99, 18.13], [-4.61, 0.0, 18.13], [-4.61, -2.66, 19.07], [2.31, -6.66, 19.07], [0.0, -5.33, 20.01], [-6.92, -1.33, 20.01], [4.61, -7.99, 20.95], [-4.61, 0.0, 20.95], [-2.31, -6.66, 21.9], [2.31, -6.66, 21.9], [0.0, -5.33, 22.84], [-6.92, -1.33, 22.84], [-0.0, -0.06, 23.76], [-0.01, -7.98, 23.83], [-2.48, -6.57, 24.73], [2.55, -6.47, 24.79], [0.01, -5.52, 25.62], [-6.82, -1.29, 25.46], [-0.01, -0.14, 26.68], [-4.64, -0.08, 26.78], [-2.3, -6.71, 27.51], [2.32, -6.78, 27.59], [0.08, -5.55, 28.49], [-7.15, -1.39, 28.35], [-5.0, -1.58, 30.08], [-5.12, -6.85, 48.67], [-2.85, -2.94, 48.29], [-5.02, -4.17, 48.3], [-2.87, -5.44, 48.31], [-3.58, -4.18, 47.76], [-5.11, -6.85, 46.35], [-6.66, -4.18, 46.34], [-3.57, -4.19, 46.22], [-5.12, -6.85, 44.82], [-5.85, -2.78, 44.3], [0.95, -4.19, 44.3], [-5.84, -5.59, 44.31], [-3.58, -4.18, 43.79], [-6.66, -4.18, 42.21], [-4.36, -5.61, 41.67], [-1.95, -4.15, 41.67], [-4.42, -2.79, 41.67], [-5.12, -1.52, 41.14], [-6.66, -4.18, 39.76], [-3.58, -4.18, 39.69], [-5.12, -1.52, 39.61], [-6.66, -4.18, 38.23], [1.82, -5.42, 37.7], [-5.21, -4.22, 37.7], [-7.35, -2.91, 37.7], [-0.5, -4.18, 37.16], [-3.58, -4.18, 35.59], [-5.93, -2.94, 35.03], [1.1, -4.16, 34.99], [-5.96, -5.45, 35.05], [-6.66, -4.19, 34.48], [-3.5, -4.35, 33.12], [-5.12, -6.8, 33.1], [-6.62, -4.21, 32.95], [-3.66, -4.21, 31.6], [-4.41, -5.44, 31.03], [-2.27, -4.19, 30.92], [-4.4, -2.93, 31.25], [-6.8, -4.19, 30.41], [-0.5, -4.18, 48.67], [-7.46, -0.27, 48.29], [-0.41, -1.51, 48.3], [-7.48, -2.77, 48.31], [-8.19, -1.52, 47.76], [-0.5, -4.19, 46.35], [-2.05, -1.51, 46.34], [-8.19, -1.53, 46.22], [-0.5, -4.18, 44.82], [-1.24, -0.11, 44.3], [-3.66, -1.53, 44.3], [-1.23, -2.92, 44.31], [-8.19, -1.52, 43.79], [-2.04, -1.52, 42.21], [0.25, -2.94, 41.67], [-6.57, -1.49, 41.67], [-9.04, -0.13, 41.67], [-5.12, -6.85, 41.14], [-2.04, -1.52, 39.76], [-8.2, -1.52, 39.69], [-5.12, -6.84, 39.61], [-2.04, -1.52, 38.23], [-2.8, -2.76, 37.7], [-0.59, -1.55, 37.7], [-2.74, -0.25, 37.7], [-5.12, -1.52, 37.16], [-8.2, -1.52, 35.59], [-1.3, -0.28, 35.05], [-3.49, -1.52, 35.03], [-1.32, -2.8, 35.03], [-2.03, -1.53, 34.52], [-7.9, -1.33, 33.13], [-0.58, -4.33, 33.02], [-2.01, -1.52, 32.99], [-8.14, -1.48, 31.63], [0.32, -2.76, 31.32], [-6.78, -1.5, 30.86], [-8.92, -0.25, 31.09], [-1.89, -1.59, 30.6], [-5.12, -1.52, 48.67], [1.77, -5.6, 48.29], [-0.41, -6.84, 48.3], [-2.87, -0.11, 48.31], [1.04, -6.85, 47.76], [-5.11, -1.52, 46.35], [-2.05, -6.84, 46.34], [1.04, -6.86, 46.22], [-5.12, -1.52, 44.82], [-1.24, -5.44, 44.3], [-3.66, -6.85, 44.3], [-5.84, -0.26, 44.31], [1.03, -6.85, 43.79], [-2.04, -6.85, 42.21], [-4.36, -0.28, 41.67], [2.66, -6.82, 41.67], [0.19, -5.46, 41.67], [-0.5, -4.18, 41.14], [-2.04, -6.85, 39.76], [1.03, -6.85, 39.69], [-0.5, -4.18, 39.61], [-2.04, -6.85, 38.23], [-7.41, -0.09, 37.7], [-0.59, -6.88, 37.7], [-2.74, -5.58, 37.7], [-5.12, -6.85, 37.16], [1.03, -6.85, 35.59], [-1.31, -5.58, 35.13], [-3.49, -6.84, 35.07], [-5.93, -0.1, 35.12], [-2.03, -6.83, 34.59], [0.96, -6.82, 33.12], [-5.19, -1.46, 33.12], [-1.96, -6.8, 33.06], [1.05, -6.9, 31.59], [-4.29, -0.18, 31.09], [2.52, -6.93, 31.15], [0.33, -5.68, 30.95], [-2.02, -6.84, 30.68]], "largest_force_eV_per_A": 0.039}, "notes_on_the_results": {"warnings": ["Li₃Sb's bare levels, and so the dipole, are those of its partly filled plane, and may be far from a real surface's. So may the line-up, where the crystals hardly bond.", "The slab of Sr₃P₂O₈ carries a field, by which its levels are put 0.28 eV lower at the interface than in its middle. The values are less sure for that.", "The joined cell has next to no gap in r²SCAN, so the offsets depend on how the states there are filled.", "The joined cell has rearranged, moving an atom of Li in Li₃Sb by 2.1 Å, and another search could end elsewhere."]}, "run_times": ["structure search with the learned potential PET-MAD and D3 (213 atoms): 933 s on 16 vCPUs (AMD EPYC).", "r²SCAN+rVV10 potentials and edges of a bulk crystal in our DFT code, 2 runs (4 to 13 atoms): 6 s each on 16 vCPUs (AMD EPYC).", "HSE06 band edges of a bulk crystal in our DFT code, 2 runs (4 to 13 atoms): 6 to 11 s each on 16 vCPUs (AMD EPYC).", "r²SCAN+rVV10 relaxation of a slab in our DFT code (213 atoms): 3,595 s on 16 vCPUs (Intel Xeon).", "r²SCAN+rVV10 single point of a slab in our DFT code (213 atoms): 3,365 s on 16 vCPUs (AMD EPYC).", "r²SCAN+rVV10 relaxation of a slab in our DFT code, 2 runs (96 to 117 atoms): 64 to 164 s each on 16 vCPUs (Intel Xeon).", "r²SCAN+rVV10 single point of a slab in our DFT code, 2 runs (96 to 117 atoms): 54 to 142 s each on 16 vCPUs (AMD EPYC, Intel Xeon)."]}